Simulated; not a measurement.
{"material": "Pm-3m K₃OI(110) on R3m RbIO₃(11-20)", "family": "junctions of semiconductors and insulators", "design": {"substrate": "RbIO3", "film": "K3OI", "fit": 1}, "method": "One abrupt interface between two stoichiometric slabs in vacuum, at 0 K, with the film strained to the substrate. Indices are on the axes of each space group's standard setting. Each crystal was relaxed beforehand in r²SCAN+rVV10 in VASP. The learned potential PET-MAD ranked its faces and endings, and with D3 chose the arrangement, and but for magnetic metals and some other magnets set the film's thinning and inner displacements and each slab's far face, which DFT holds as they are. r²SCAN+rVV10 in our DFT code (PAW, 480 eV, dipole correction) relaxed up to 6 Å on each side of the interface, and the same atoms of each slab alone, for up to three pairs of endings. The values are those of the pair with the highest work of separation less the cost of its two cuts, which is the potential's less what the bare slabs gain in DFT. Band edges are those of the unstrained bulk crystals in HSE06, plus any spin–orbit shift from r²SCAN in VASP, lined up by the atoms' potentials in each slab's middle, and followed to the interface along any field there.", "check_against_measurements": {"summary": "The valence offsets were compared with published measurements on 103 pairs, whatever face was measured, and the conduction offsets on 40, many of them derived from measured gaps. They were 0.91 and 0.93 eV off (root mean square). Half of the valence offsets were within 0.38 eV, but 19 missed by over 1 eV, and the worst by 3.9 eV. Sorted afterwards, those with a face that is said to be made neutral by a partly filled plane, or with a warning of a field, did no better than predicting no change, and those with a gap of over 6 eV were about 1.2 eV off. The work and the dipole are unchecked. About a fifth of the library was added after this comparison: most of its magnets, ordered alloys and semimetals, every crystal of over 24 atoms, and those with Pr, Nd or a noble gas.", "properties": {"valence offset": {"bar": "missed, with a mean error in a change of 0.92 eV, against a bar of 0.35 and 1.76 for predicting no change", "least_change_taken_as_resolved": "0.95 eV"}, "conduction offset": {"bar": "missed, with a mean error in a change of 0.70 eV, against a bar of 0.35 and 1.42 for predicting no change", "least_change_taken_as_resolved": "0.95 eV"}}}, "warnings": ["Nothing tests how far the two crystals would react in time, or whether this interface could be grown. Other faces, endings or oxygen contents can give very different values."], "caution": "Some of these results are doubtful; see the notes after them.", "substrate": {"formula": "RbIO3", "space_group": "R3m", "lattice_lengths_A": [6.315, 6.315, 7.751], "face": "(11-20)", "cells_in_the_ending": 1, "outer_planes_before_relaxing": "O, RbIO at 1.4 Å, O at 2.8 Å", "on_the_relaxed_bare_face": "each element's outermost atom lies at a depth of 0.0 Å for O, 1.1 Å for I and 1.2 Å for Rb", "hse06_gap_eV": 3.59, "r2scan_rvv10_gap_without_spin_orbit_coupling_eV": 3.05, "spin_orbit_coupling_included": true, "bare_ionisation_energy_eV": 6.68, "bare_electron_affinity_eV": 3.09}, "film": {"formula": "K3OI", "space_group": "Pm-3m", "lattice_lengths_A": [5.258, 5.258, 5.258], "face": "(110)", "cells_in_the_ending": 1, "outer_planes_before_relaxing": "K, KOI at 1.9 Å (the cut goes through a plane of K₂, and leaves it partly filled, with K)", "on_the_relaxed_bare_face": "each element's outermost atom lies at a depth of 0.0 Å for K, 1.6 Å for I and 1.6 Å for O", "note": "The lattice lengths are the unstrained crystal's, and the bare levels the strained film's.", "hse06_gap_eV": 2.36, "r2scan_rvv10_gap_without_spin_orbit_coupling_eV": 1.57, "spin_orbit_coupling_included": true, "bare_ionisation_energy_eV": 2.04, "bare_electron_affinity_eV": -0.32}, "fit": "3 cells of K₃OI(110) on 4 of RbIO₃(11-20), with [1-11] along [1-10-1], in 113.0 Å² and 195 atoms; the film is strained by −1.7% and −1.9% in the plane and +1.2% along its normal", "values": {"valence_offset_eV": 3.07, "conduction_offset_eV": 1.83, "work_of_separation_J_per_m2": 0.26, "shortest_distance_across_A": 2.67, "interface_dipole_eV": -1.58, "alignment": "staggered (type II), with the lower conduction edge in RbIO₃ and the higher valence edge in K₃OI"}, "standard_errors": {"valence_offset_eV": 0.2, "conduction_offset_eV": 0.2, "interface_dipole_eV": 0.2}, "definitions": {"valence_offset_eV": "The film's valence edge less the substrate's.", "conduction_offset_eV": "The film's conduction edge less the substrate's.", "work_of_separation_J_per_m2": "The energy to part the interface into two relaxed slabs, with the film still strained.", "shortest_distance_across_A": "The shortest distance between an atom of the substrate and one of the film.", "interface_dipole_eV": "How far joining raises the film's levels against the substrate's, from where a common vacuum level puts them.", "standard_errors": "Rough allowances for tied endings, a field in a slab, charge in r²SCAN's bands or a semimetal's gap on the k-mesh. They aren't statistical, and leave out the method's own error."}, "search": ["the learned potential PET-MAD, with D3's dispersion, relaxed 32 placings, and has a work of separation of 0.54 J/m² for this one", "RbIO₃ ends, before relaxing and in one cell of its face, in O, RbIO at 1.4 Å, O at 2.8 Å", "K₃OI ends, before relaxing and in one cell of its face, in K, KOI at 1.9 Å (the cut goes through a plane of K₂, and leaves it partly filled, with K)"], "other_endings": [], "bonding": "shortest distance across 2.67 Å (K–O, the film's atom first); contacts within 1.17 times their covalent radii and 0.7 Å of both atoms' shortest: K–O 6.2 per nm² at 2.67–3.14 Å, K–I 0.9 per nm² at 3.38 Å", "structure": {"cell_A": [[8.937, 0.0, 0.0], [0.026, 12.648, 0.0], [0.0, 0.0, 51.2]], "symbols": "O Rb I O O O Rb I O O O Rb I O O O Rb I O O O Rb I O O O Rb I O O O Rb I O O O Rb I O O O Rb I O O O Rb I O O O Rb I O O O Rb I O O O Rb I O O O Rb I O O O Rb I O O O Rb I O O O Rb I O O O Rb I O O O Rb I O O O Rb I O O O Rb I O O O Rb I O O O Rb I O O O Rb I O O K K O I K K K O I K K K O I K K K O I K K K O I K K K O I K K K O I K K K O I K K K O I K K K O I K K K O I K K K O I K K K O I K K K O I K K K O I K", "substrate_atoms": 120, "positions_from_the_learned_potential_A": [[2.28, 1.74, 6.6], [0.04, 3.22, 7.81], [2.33, 0.27, 7.66], [4.14, 6.24, 7.72], [2.1, 1.08, 9.28], [2.16, 4.35, 9.45], [8.93, 12.59, 10.89], [2.3, 3.22, 10.88], [4.12, 2.99, 10.88], [2.15, 4.41, 12.27], [2.14, 1.25, 12.66], [0.01, 3.16, 14.04], [2.29, 0.08, 14.04], [4.11, 6.19, 14.04], [2.14, 1.25, 15.42], [2.15, 4.41, 15.82], [0.0, 0.0, 17.2], [2.3, 3.24, 17.2], [4.1, 3.03, 17.2], [2.15, 4.41, 18.58], [2.14, 1.25, 18.98], [8.9, 3.09, 20.26], [2.3, 0.03, 20.33], [4.1, 6.1, 20.39], [2.19, 1.17, 21.78], [1.89, 4.29, 22.21], [0.1, 12.56, 23.31], [2.14, 3.17, 23.63], [3.97, 3.09, 23.65], [1.85, 4.37, 25.0], [2.29, 8.06, 6.6], [0.05, 9.55, 7.81], [2.34, 6.6, 7.66], [4.15, 12.56, 7.72], [2.11, 7.41, 9.28], [2.18, 10.67, 9.45], [8.92, 6.26, 10.89], [2.31, 9.54, 10.88], [4.13, 9.31, 10.88], [2.16, 10.73, 12.27], [2.16, 7.57, 12.66], [0.02, 9.49, 14.04], [2.3, 6.4, 14.04], [4.12, 12.52, 14.04], [2.16, 7.57, 15.42], [2.16, 10.73, 15.82], [0.01, 6.32, 17.2], [2.31, 9.56, 17.2], [4.11, 9.35, 17.2], [2.16, 10.73, 18.58], [2.16, 7.57, 18.98], [0.02, 9.4, 20.27], [2.27, 6.36, 20.35], [4.15, 12.46, 20.33], [2.15, 7.46, 21.83], [2.67, 10.46, 22.25], [8.82, 6.21, 23.33], [2.41, 9.62, 23.84], [4.09, 9.03, 24.32], [2.29, 11.11, 24.88], [6.74, 1.74, 6.6], [4.5, 3.22, 7.81], [6.8, 0.27, 7.66], [8.61, 6.24, 7.72], [6.56, 1.08, 9.28], [6.63, 4.35, 9.45], [4.46, 12.59, 10.89], [6.77, 3.22, 10.88], [8.59, 2.99, 10.88], [6.62, 4.41, 12.27], [6.61, 1.25, 12.66], [4.48, 3.16, 14.04], [6.76, 0.08, 14.04], [8.57, 6.19, 14.04], [6.61, 1.25, 15.42], [6.62, 4.41, 15.82], [4.47, 0.0, 17.2], [6.76, 3.24, 17.2], [8.57, 3.03, 17.2], [6.62, 4.41, 18.58], [6.61, 1.25, 18.98], [4.43, 3.1, 20.24], [6.74, 0.02, 20.33], [8.57, 6.15, 20.41], [6.57, 1.13, 21.8], [6.59, 4.17, 21.97], [4.44, 0.01, 23.31], [6.65, 3.16, 23.5], [8.44, 2.71, 23.6], [6.67, 4.52, 24.71], [6.76, 8.06, 6.6], [4.52, 9.55, 7.81], [6.81, 6.6, 7.66], [8.62, 12.56, 7.72], [6.58, 7.41, 9.28], [6.65, 10.67, 9.45], [4.45, 6.26, 10.89], [6.78, 9.54, 10.88], [8.6, 9.31, 10.88], [6.63, 10.73, 12.27], [6.62, 7.57, 12.66], [4.49, 9.49, 14.04], [6.77, 6.4, 14.04], [8.59, 12.52, 14.04], [6.62, 7.57, 15.42], [6.63, 10.73, 15.82], [4.48, 6.32, 17.2], [6.78, 9.56, 17.2], [8.58, 9.35, 17.2], [6.63, 10.73, 18.58], [6.62, 7.57, 18.98], [4.46, 9.37, 20.21], [6.74, 6.36, 20.34], [8.6, 12.45, 20.4], [6.58, 7.46, 21.82], [6.34, 10.5, 22.04], [4.48, 6.14, 23.31], [6.85, 9.65, 23.55], [8.65, 9.48, 23.27], [6.85, 11.1, 24.67], [8.28, 2.4, 44.6], [2.57, 3.28, 43.01], [0.74, 1.4, 42.94], [5.44, 1.24, 42.97], [2.38, 0.25, 41.26], [8.31, 2.38, 41.01], [5.27, 1.36, 39.24], [3.8, 11.91, 39.24], [2.29, 3.48, 39.24], [8.25, 2.42, 37.36], [2.28, 0.31, 37.36], [2.29, 3.47, 35.48], [0.79, 1.37, 35.48], [5.27, 1.37, 35.48], [2.28, 0.31, 33.6], [8.24, 2.42, 33.6], [5.25, 1.39, 31.57], [3.79, 11.93, 31.76], [2.31, 3.44, 31.79], [8.33, 2.33, 29.85], [2.31, 0.23, 29.59], [2.67, 3.34, 27.51], [0.78, 1.41, 27.91], [5.47, 1.28, 27.87], [8.41, 2.86, 26.37], [5.32, 10.83, 44.6], [8.54, 11.71, 43.01], [6.72, 9.84, 42.94], [2.48, 9.68, 42.97], [8.36, 8.68, 41.26], [5.35, 10.81, 41.01], [2.3, 9.8, 39.24], [0.81, 7.69, 39.24], [8.27, 11.91, 39.24], [5.28, 10.85, 37.36], [8.26, 8.74, 37.36], [8.27, 11.9, 35.48], [6.77, 9.8, 35.48], [2.31, 9.8, 35.48], [8.26, 8.74, 33.6], [5.28, 10.85, 33.6], [2.29, 9.82, 31.71], [0.8, 7.7, 31.82], [8.27, 11.91, 31.82], [5.34, 10.86, 29.93], [8.27, 8.78, 29.77], [8.44, 11.63, 27.21], [6.64, 9.83, 28.06], [2.31, 9.59, 28.25], [4.9, 10.8, 26.45], [2.33, 6.62, 44.6], [5.55, 7.49, 43.01], [3.73, 5.62, 42.94], [8.43, 5.46, 42.97], [5.37, 4.46, 41.26], [2.36, 6.6, 41.01], [8.25, 5.58, 39.24], [6.76, 3.47, 39.24], [5.28, 7.69, 39.24], [2.3, 6.64, 37.36], [5.27, 4.53, 37.36], [5.28, 7.69, 35.48], [3.78, 5.58, 35.48], [8.25, 5.58, 35.48], [5.27, 4.53, 33.6], [2.3, 6.64, 33.6], [8.25, 5.59, 31.66], [6.77, 3.47, 31.75], [5.3, 7.68, 31.82], [2.37, 6.57, 30.0], [5.38, 4.47, 29.66], [5.53, 7.53, 27.68], [3.77, 5.67, 28.09], [8.43, 5.67, 28.15], [2.32, 6.6, 26.4]], "relaxed_positions_A": [[2.28, 1.74, 6.6], [0.04, 3.22, 7.81], [2.33, 0.27, 7.66], [4.14, 6.24, 7.72], [2.1, 1.08, 9.28], [2.16, 4.35, 9.45], [8.93, 12.59, 10.89], [2.3, 3.22, 10.88], [4.12, 2.99, 10.88], [2.15, 4.41, 12.27], [2.14, 1.25, 12.66], [0.01, 3.16, 14.04], [2.29, 0.08, 14.04], [4.11, 6.19, 14.04], [2.14, 1.25, 15.42], [2.15, 4.41, 15.82], [0.0, 0.0, 17.2], [2.3, 3.24, 17.2], [4.1, 3.03, 17.2], [2.15, 4.41, 18.58], [2.14, 1.25, 18.98], [8.9, 3.1, 20.31], [2.29, 0.04, 20.33], [4.08, 6.14, 20.38], [2.16, 1.19, 21.75], [1.97, 4.33, 22.13], [0.11, 12.61, 23.36], [2.18, 3.23, 23.58], [4.0, 3.06, 23.51], [1.97, 4.49, 24.86], [2.29, 8.06, 6.6], [0.05, 9.55, 7.81], [2.34, 6.6, 7.66], [4.15, 12.56, 7.72], [2.11, 7.41, 9.28], [2.18, 10.67, 9.45], [8.92, 6.26, 10.89], [2.31, 9.54, 10.88], [4.13, 9.31, 10.88], [2.16, 10.73, 12.27], [2.16, 7.57, 12.66], [0.02, 9.49, 14.04], [2.3, 6.4, 14.04], [4.12, 12.52, 14.04], [2.16, 7.57, 15.42], [2.16, 10.73, 15.82], [0.01, 6.32, 17.2], [2.31, 9.56, 17.2], [4.11, 9.35, 17.2], [2.16, 10.73, 18.58], [2.16, 7.57, 18.98], [0.03, 9.43, 20.36], [2.27, 6.38, 20.36], [4.13, 12.48, 20.31], [2.13, 7.5, 21.79], [2.42, 10.53, 22.1], [8.84, 6.22, 23.36], [2.4, 9.67, 23.71], [4.17, 9.22, 23.92], [2.32, 11.15, 24.74], [6.74, 1.74, 6.6], [4.5, 3.22, 7.81], [6.8, 0.27, 7.66], [8.61, 6.24, 7.72], [6.56, 1.08, 9.28], [6.63, 4.35, 9.45], [4.46, 12.59, 10.89], [6.77, 3.22, 10.88], [8.59, 2.99, 10.88], [6.62, 4.41, 12.27], [6.61, 1.25, 12.66], [4.48, 3.16, 14.04], [6.76, 0.08, 14.04], [8.57, 6.19, 14.04], [6.61, 1.25, 15.42], [6.62, 4.41, 15.82], [4.47, 0.0, 17.2], [6.76, 3.24, 17.2], [8.57, 3.03, 17.2], [6.62, 4.41, 18.58], [6.61, 1.25, 18.98], [4.42, 3.11, 20.3], [6.74, 0.03, 20.33], [8.56, 6.16, 20.36], [6.57, 1.16, 21.76], [6.6, 4.22, 21.95], [4.45, 0.04, 23.34], [6.67, 3.22, 23.48], [8.46, 2.82, 23.53], [6.65, 4.6, 24.65], [6.76, 8.06, 6.6], [4.52, 9.55, 7.81], [6.81, 6.6, 7.66], [8.62, 12.56, 7.72], [6.58, 7.41, 9.28], [6.65, 10.67, 9.45], [4.45, 6.26, 10.89], [6.78, 9.54, 10.88], [8.6, 9.31, 10.88], [6.63, 10.73, 12.27], [6.62, 7.57, 12.66], [4.49, 9.49, 14.04], [6.77, 6.4, 14.04], [8.59, 12.52, 14.04], [6.62, 7.57, 15.42], [6.63, 10.73, 15.82], [4.48, 6.32, 17.2], [6.78, 9.56, 17.2], [8.58, 9.35, 17.2], [6.63, 10.73, 18.58], [6.62, 7.57, 18.98], [4.47, 9.4, 20.31], [6.74, 6.37, 20.35], [8.58, 12.47, 20.36], [6.59, 7.47, 21.79], [6.51, 10.54, 22.0], [4.47, 6.17, 23.37], [6.86, 9.71, 23.59], [8.66, 9.45, 23.4], [6.81, 11.23, 24.59], [8.28, 2.41, 44.59], [2.57, 3.28, 43.0], [0.74, 1.41, 42.93], [5.44, 1.25, 42.96], [2.38, 0.25, 41.24], [8.31, 2.39, 40.99], [5.27, 1.37, 39.23], [3.8, 11.91, 39.22], [2.29, 3.48, 39.23], [8.24, 2.43, 37.34], [2.28, 0.32, 37.34], [2.29, 3.48, 35.46], [0.79, 1.37, 35.46], [5.27, 1.37, 35.46], [2.28, 0.32, 33.58], [8.24, 2.43, 33.58], [5.25, 1.38, 31.61], [3.79, 11.93, 31.7], [2.31, 3.44, 31.75], [8.35, 2.33, 29.86], [2.32, 0.25, 29.56], [2.64, 3.34, 27.53], [0.77, 1.43, 27.86], [5.46, 1.31, 27.86], [8.33, 2.82, 26.4], [5.32, 10.84, 44.59], [8.54, 11.71, 43.0], [6.72, 9.84, 42.93], [2.48, 9.68, 42.96], [8.36, 8.68, 41.24], [5.35, 10.82, 40.99], [2.3, 9.8, 39.23], [0.81, 7.69, 39.22], [8.27, 11.91, 39.23], [5.28, 10.86, 37.34], [8.26, 8.75, 37.34], [8.27, 11.91, 35.46], [6.77, 9.8, 35.46], [2.31, 9.8, 35.46], [8.26, 8.75, 33.58], [5.28, 10.86, 33.58], [2.29, 9.82, 31.69], [0.79, 7.71, 31.77], [8.28, 11.91, 31.77], [5.37, 10.85, 29.91], [8.28, 8.78, 29.74], [8.44, 11.66, 27.3], [6.63, 9.83, 27.98], [2.32, 9.6, 28.18], [4.93, 10.83, 26.46], [2.33, 6.62, 44.59], [5.55, 7.5, 43.0], [3.73, 5.63, 42.93], [8.43, 5.46, 42.96], [5.37, 4.47, 41.24], [2.36, 6.6, 40.99], [8.25, 5.59, 39.23], [6.76, 3.48, 39.22], [5.28, 7.7, 39.23], [2.3, 6.64, 37.34], [5.27, 4.53, 37.34], [5.28, 7.69, 35.46], [3.78, 5.59, 35.46], [8.25, 5.59, 35.46], [5.27, 4.53, 33.58], [2.3, 6.64, 33.58], [8.25, 5.58, 31.7], [6.77, 3.46, 31.71], [5.31, 7.69, 31.77], [2.37, 6.57, 30.01], [5.36, 4.46, 29.67], [5.53, 7.5, 27.82], [3.74, 5.65, 28.08], [8.42, 5.62, 28.19], [2.26, 6.61, 26.48]], "largest_force_eV_per_A": 0.045}, "notes_on_the_results": {"warnings": ["Alone, the slab of K₃OI has states deep in its gap, as a face that isn't fully reconstructed does. Its bare levels, the dipole and the work may therefore be far from a real surface's, and so may the line-up where the crystals hardly bond.", "In r²SCAN's narrower gaps the two crystals' bands overlap, so charge that passes between them may make the offsets too small."]}, "run_times": ["structure search with the learned potential PET-MAD and D3 (195 atoms): 497 s on 16 vCPUs (AMD EPYC).", "r²SCAN+rVV10 potentials and edges of a bulk crystal in our DFT code, 2 runs (5 atoms): 5 to 9 s each on 16 vCPUs (AMD EPYC).", "HSE06 band edges of a bulk crystal in our DFT code, 2 runs (5 atoms): 7 to 16 s each on 16 vCPUs (AMD EPYC, Intel Xeon).", "r²SCAN+rVV10 relaxation of a slab in our DFT code, 3 runs (75 to 195 atoms): 103 to 807 s each on 16 vCPUs (Intel Xeon).", "r²SCAN+rVV10 single point of a slab in our DFT code, 3 runs (75 to 195 atoms): 101 to 556 s each on 16 vCPUs (Intel Xeon)."]}